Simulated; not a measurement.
{"formula": "Sr3Ge5", "space_group": "Cmcm", "property": "orbital make-up of the electronic states", "method": {"name": "r²SCAN, with Löwdin's projections of the states", "program": "our DFT code", "known_error": "In our tests on 61 crystals, our DFT code and VASP agreed within 0.05 eV on a centre and 1 point on a share nine times in ten, but another choice of orbitals often changes a share by 10 to 60% of itself, and typically moves a centre by 0.1 eV, or by 0.3 for an early metal's d and 0.7 for a metal's p."}, "notes": ["Our DFT code projects the states on free atoms' orbitals, made orthogonal by Löwdin's method, and our own script averages over energy, so counts and shares are approximate.", "A shell's centre is the mean energy of the middle 80% of its filled states, over all its element's atoms, and its marks are the means around their 10% and 90% points. Its count includes its share of the bonds, so a formally empty shell has one too.", "Energies are from the Fermi level, and states are counted down to −17 eV. A shell may have gaps between its marks, so its centre is a mean and needn't be a level. Weight in a distant band can pull a mark far out, and the centre too.", "Densities of states are of both spins, and are converged to about 5%, except beside narrow peaks and in dips. Those at the Fermi level are averaged over about 0.1 eV, so beside a steep edge they take in its tail.", "The rest of the states lies in shells that aren't named, such as most elements' outer s, or in no orbital, as between the atoms. Most metals' empty p shells aren't projected on, so their neighbours' counts and shares take in part of that weight.", "The empty d shell of Sr is projected on for the shares, and not for the counts.", "The d shell of Sr is wide enough to take in part of the neighbours' states, so its weight at the Fermi level can be too high."], "structure": {"cell": {"a": 9.997, "b": 8.202, "c": 10.049}, "sites": [["Sr", "4c", 0, 0.1578, 0.25], ["Sr", "8e", 0.2932, 0, 0], ["Ge", "4c", 0, 0.5672, 0.25], ["Ge", "8f", 0, 0.1954, 0.5648], ["Ge", "8g", 0.1856, 0.7893, 0.25]], "relaxed_in": "r²SCAN", "starting_structure": "a guess, made by putting other elements into another crystal's structure, and relaxing or resizing it with learned potentials"}, "values": {"filled_shells": {"Ge 4s": {"electrons_per_atom": 1.6, "centre_eV": -8.21, "lower_mark_eV": -11.9, "upper_mark_eV": -4.0}, "Ge 4p": {"electrons_per_atom": 3.1, "centre_eV": -2.8, "lower_mark_eV": -7.4, "upper_mark_eV": -0.9}}, "states_at_the_fermi_level_per_eV_per_atom": 0.41, "mean_states_per_eV_per_atom_in_ranges_from_the_fermi_level": {"−1.5 to 0 eV": 0.34, "−0.3 to 0 eV": 0.42, "0 to 0.3 eV": 0.33, "0 to 1.5 eV": 0.43}, "shares_at_the_fermi_level_percent": {"Ge 4p": 54, "Sr 4d": 37, "Ge 4s": 4, "the rest": 6}, "states_at_the_fermi_level_per_eV_per_atom_of_its_element": {"Sr 4d": 0.4, "Ge 4s": 0.026, "Ge 4p": 0.36}}, "ground_state": {"method": "r²SCAN", "program": "our DFT code", "energy_above_hull_meV_per_atom": 35, "magnetic_order": "none"}, "notes_on_the_results": {"notes": ["Within 1.5 eV of the Fermi level the density of states, per eV and atom and averaged over about 0.1 eV, is highest (0.69) at the lower end of that range. Within 1.5 eV of the Fermi level it is lowest (0.026) at −0.90 eV.", "The remaining notes are on the crystal's structure and ground state.", "Another structure of this formula, one built by analogy with a form of Yb₃Ge₅, in space group P-62m, lies 17 meV per atom below the crystal."]}, "run_times": {"this_property": ["Our DFT code, r²SCAN single point with density of states, 2 runs (16 atoms, 144 k-points, 847-point k-mesh for the density of states): 52 to 56 s each on 16 vCPUs (AMD EPYC).", "Of these, the runs added for the analysis of the shells (methods run: r²SCAN) used 14 vCPU-minutes.", "Of these, the runs added for the analysis of the Fermi level (methods run: r²SCAN) used 15 vCPU-minutes.", "A calculation may also rest on runs that weren't added for it."]}}